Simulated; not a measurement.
{"series": "Adsorption of CFx on Ru(0001), with a quarter layer of O in hcp hollows (2×2)", "what_changes": "the number of F", "about": "These values are gathered from the members' own records, and the series may have further members that aren't given here. A pair of members is compared in the methods that have both. The methods disagree on it if two put it in opposite orders, each by more than any stated margin, and it's otherwise too close to tell if one is within that margin. Signs are counted likewise. A percentage is null where the mean size is within the margin. Agreement between methods doesn't show that they're right.", "quantities": [{"quantity": "adsorption energy, in eV", "methods_and_checks": ["Plane-wave PAW DFT, with one adsorbate in a periodic slab's cell. A learned potential proposed the poses, r²SCAN+rVV10 relaxed the best, and the other functionals took its lowest structure, which they relaxed again on metals and left as it was elsewhere, so another form may be lower in them. Each value is for the lowest structure found in which the adsorbate stays whole, counted from the clean slab and the free adsorbate, and is negative for binding. A member that reacted in every start, or in effect in its lowest structure, is missing. Reactions weren't searched for and no barrier was calculated, so a member with no remark on a lower product may be only metastable too. Members can also differ in their cell, as each one's coverage shows, and unlike surfaces in their slab's thickness and in how fully they're ended."], "members": [{"member": "CF", "note": "1.0 per nm²; C bonded to the surface's Ru at 2.00 Å; the search also met a lower product of a reaction, at -5.63 eV in r²SCAN+rVV10; its class is unchecked against measurements", "r²SCAN+rVV10": -4.97, "rev-vdW-DF2": -4.92, "vdW-DF2": -3.97, "RPBE": -4.32}, {"member": "CF2", "note": "1.0 per nm²; C bonded to the surface's Ru at 2.04 Å; the search also met a lower product of a reaction, at -3.49 eV in r²SCAN+rVV10; its class is unchecked against measurements", "r²SCAN+rVV10": -2.83, "rev-vdW-DF2": -2.59, "vdW-DF2": -1.94}, {"member": "CF3", "note": "1.0 per nm²; C bonded to the surface's Ru at 2.12 Å; its class is unchecked against measurements", "r²SCAN+rVV10": -2.28, "rev-vdW-DF2": -2.2, "vdW-DF2": -1.94}, {"member": "CF4", "note": "1.0 per nm²; F partly bonded to the surface's Ru at 2.69 Å; its class is unchecked against measurements", "r²SCAN+rVV10": -0.32, "rev-vdW-DF2": -0.19, "vdW-DF2": -0.21}], "agreement": {"margin": 0.05, "all methods": {"on_each_member's_sign": {"agree": 4, "disagree": 0}, "on_each_pair's_order": {"agree": 5, "disagree": 0, "too_close_to_tell": 1}}, "rev-vdW-DF2 against r²SCAN+rVV10": {"on_each_member's_sign": {"agree": 4, "disagree": 0}, "on_each_pair's_order": {"agree": 6, "disagree": 0}, "mean_difference": 0.125, "mean_absolute_difference_as_percent_of_the_mean_size": 4.8, "mean_absolute_difference_in_changes_between_members_as_percent_of_their_mean_size": 4.3}, "vdW-DF2 against r²SCAN+rVV10": {"on_each_member's_sign": {"agree": 4, "disagree": 0}, "on_each_pair's_order": {"agree": 5, "disagree": 0, "too_close_to_tell": 1}, "mean_difference": 0.585, "mean_absolute_difference_as_percent_of_the_mean_size": 22.5, "mean_absolute_difference_in_changes_between_members_as_percent_of_their_mean_size": 22.2}}}]}